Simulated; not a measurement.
{"series": "Adsorption of single atoms on bare anatase TiO₂(101)", "what_changes": "the element", "about": "These values are gathered from the members' own records, and the series may have further members that aren't given here. A pair of members is compared in the methods that have both. The methods disagree on it if two put it in opposite orders, each by more than any stated margin, and it's otherwise too close to tell if one is within that margin. Signs are counted likewise. A percentage is null where the mean size is within the margin. Agreement between methods doesn't show that they're right.", "quantities": [{"quantity": "adsorption energy, in eV", "methods_and_checks": ["Plane-wave PAW DFT, with one adsorbate in a periodic slab's cell. A learned potential proposed the poses, r²SCAN+rVV10 relaxed the best, and the other functionals took its lowest structure, which they relaxed again on metals and left as it was elsewhere, so another form may be lower in them. Each value is for the lowest structure found in which the adsorbate stays whole, counted from the clean slab and the free adsorbate, and is negative for binding. A member that reacted in every start, or in effect in its lowest structure, is missing. Reactions weren't searched for and no barrier was calculated, so a member with no remark on a lower product may be only metastable too. Members can also differ in their cell, as each one's coverage shows, and unlike surfaces in their slab's thickness and in how fully they're ended."], "members": [{"member": "H", "note": "0.9 per nm²; H bonded to the surface's O at 0.97 Å; on a denser k-mesh than usual; this state may have a partly filled band, so its energy may depend more than usual on the coverage; its class is unchecked against measurements; its own record has a doubt", "r²SCAN+rVV10": -2.34, "rev-vdW-DF2": -2.45, "RPBE-D3": -2.28}, {"member": "N", "note": "0.9 per nm²; N bonded to the surface's Ti at 1.96 Å; its class is unchecked against measurements", "r²SCAN+rVV10": -1.66, "rev-vdW-DF2": -2.01, "RPBE-D3": -1.83, "HSE06-D3": -1.68, "ωB97M-V": -1.36}, {"member": "O", "note": "0.9 per nm²; O bonded to the surface's Ti at 2.01 Å; its class is unchecked against measurements", "r²SCAN+rVV10": -2.15, "rev-vdW-DF2": -2.46, "RPBE-D3": -1.99, "HSE06-D3": -1.84, "ωB97M-V": -1.87}, {"member": "F", "note": "0.9 per nm²; F bonded to the surface's Ti at 1.76 Å; its class is unchecked against measurements", "r²SCAN+rVV10": -1.91, "rev-vdW-DF2": -2.05, "RPBE-D3": -1.77, "HSE06-D3": -1.54, "ωB97M-V": -1.6}, {"member": "S", "note": "0.9 per nm²; S bonded to the surface's Ti at 2.33 Å; its class is unchecked against measurements", "r²SCAN+rVV10": -1.88, "rev-vdW-DF2": -1.98, "RPBE-D3": -1.67, "HSE06-D3": -1.94, "ωB97M-V": -1.65}, {"member": "Cl", "note": "0.9 per nm²; Cl bonded to the surface's Ti at 2.53 Å; its class is unchecked against measurements", "r²SCAN+rVV10": -0.7, "rev-vdW-DF2": -0.72, "RPBE-D3": -0.54, "HSE06-D3": -0.57, "ωB97M-V": -0.35}, {"member": "Br", "note": "0.9 per nm²; Br bonded to the surface's Ti at 2.73 Å; its class is unchecked against measurements", "r²SCAN+rVV10": -0.57, "rev-vdW-DF2": -0.55, "RPBE-D3": -0.38, "HSE06-D3": -0.53, "ωB97M-V": -0.3}], "agreement": {"margin": 0.05, "all methods": {"on_each_member's_sign": {"agree": 7, "disagree": 0}, "on_each_pair's_order": {"agree": 15, "disagree": 4, "too_close_to_tell": 2}}, "rev-vdW-DF2 against r²SCAN+rVV10": {"on_each_member's_sign": {"agree": 7, "disagree": 0}, "on_each_pair's_order": {"agree": 17, "disagree": 0, "too_close_to_tell": 4}, "mean_difference": -0.144, "mean_absolute_difference_as_percent_of_the_mean_size": 9.4, "mean_absolute_difference_in_changes_between_members_as_percent_of_their_mean_size": 20.4}, "RPBE-D3 against r²SCAN+rVV10": {"on_each_member's_sign": {"agree": 7, "disagree": 0}, "on_each_pair's_order": {"agree": 18, "disagree": 2, "too_close_to_tell": 1}, "mean_difference": 0.107, "mean_absolute_difference_as_percent_of_the_mean_size": 9.7, "mean_absolute_difference_in_changes_between_members_as_percent_of_their_mean_size": 16.8}, "HSE06-D3 against r²SCAN+rVV10": {"on_each_member's_sign": {"agree": 6, "disagree": 0}, "on_each_pair's_order": {"agree": 11, "disagree": 2, "too_close_to_tell": 2}, "mean_difference": 0.128, "mean_absolute_difference_as_percent_of_the_mean_size": 10.5, "mean_absolute_difference_in_changes_between_members_as_percent_of_their_mean_size": 27.5}, "ωB97M-V against r²SCAN+rVV10": {"on_each_member's_sign": {"agree": 6, "disagree": 0}, "on_each_pair's_order": {"agree": 13, "disagree": 0, "too_close_to_tell": 2}, "mean_difference": 0.29, "mean_absolute_difference_as_percent_of_the_mean_size": 19.6, "mean_absolute_difference_in_changes_between_members_as_percent_of_their_mean_size": 6.3}}}]}